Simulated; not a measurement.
{"property": "binding of a point defect to a dislocation", "host": "Ru", "host_structure": "hcp", "dislocation": "basal ⟨a⟩ edge dislocation", "burgers_vector": "1/3⟨11-20⟩, 2.69 Å long", "line": "⟨1-100⟩", "glide_plane": "(0001)", "defect": "Ar in place of Ru", "series": ["Substitutes for Ru, and its vacancy, at the basal ⟨a⟩ edge dislocation in Ru, by defect", "Ar in place of Ru at the dislocations of Ru, by dislocation", "Substitutional Ar at the basal ⟨a⟩ edge dislocation in hcp elements, by host"], "definition": "The defect's energy in the perfect crystal less that at its best place found at the core, each over the same cell without it, so that a positive value means attraction. The defect is defined by the atoms added and removed, and may take any shape.", "cell": "A periodic cell of 744 atoms, 9.3 Å long along the line, has two straight dislocations of opposite sign. Each lies 23 Å from the nearest other, and the cell was strained to cancel its mean normal stresses across the line, which leaves shear stresses of up to 1.7 GPa. Like dislocations repeat every 42 Å on a glide plane, which makes a split or spread core narrower than a lone one. One dislocation takes the defect.", "method": "Plane-wave PAW DFT in our DFT code, at 0 K, with no vibrations or spin–orbit coupling. Every run has a cutoff of 330 eV (the middle of its fade, and below the program's default for many elements), with our DFT code's larger frozen core for Ru, and Gaussian smearing of 0.25 eV. PBEsol relaxed the structures, at its own lattice. The values in r²SCAN and RPBE are single points on those, scaled to each one's own volume. Each supercell's energy follows our DFT code's search for lower electronic states, magnetic ones included. The reference is a perfect supercell of 256 atoms with the same length along the line. Forces are under 0.02 eV/Å, with the atoms over 11 Å across the line from the defect held, on a 1×1×2 k-mesh that is shifted by a quarter step. Half-shifted meshes of 2×2×6 and 3×3×7 in the two cells, run from the same moments with no new search, change PBEsol's binding by +0.10 eV, which is added to each method's value. They also decide between places within 0.08 eV.", "search": "At the core the learned potential PET-MAD made 47 relaxations, from unlike sites and from random leaps. DFT relaxed 6 structures: the lowest of those and some sites picked for their strain or bonding. The perfect crystal was searched likewise, with 1 in DFT.", "known_errors": "This kind of calculation narrowly missed its check against measurements. r²SCAN gave 9 of 13 bindings within a factor of 1.5 (median error 18%), while H in Al, N in Fe, O in Ta and Ag in Al were 36 to 70% too weak. Differences between like cases had 13 of 16 signs right, but a median error of 53%, where 50% was allowed. That covers only the hosts Al, Fe, Ni, Cu, Ag, Ta and W. In a test with embedded-atom potentials, this cell bound a vacancy 35% more strongly in Mg and 9% more strongly in Zr than a cell over twice as wide. In 5 DFT repeats, a line at least half as long again changed the binding by 0.015 eV (3%) on average. In 11 random cases, a search twice as wide and from another seed changed none by over 0.03 eV (3%). On nine bindings in Al, Cu, Mo and W, eight of them in smaller cells, r²SCAN in VASP differed by 0.012 eV (2%) on average, and by at most 0.035 eV (9%). On 27 in Al, Nb and Ta it differed by 0.029 eV (4%) on average, and most for Fe, whose moments differed too: by 0.12 eV (14%) in Ta, and by 0.23 eV in Nb, where our DFT code found no binding. In 58 tests of r²SCAN, PBEsol and RPBE on small cells, these settings gave forces within 0.5% of those at 600 eV with the default cores.", "binding_energy_eV": {"PBEsol": 3.58, "r²SCAN": 3.92, "RPBE": 3.63}, "agreement": "All find attraction. They span 0.34 eV, or 9% of their mean size.", "by_place": {"about": "PBEsol's binding at each unlike place that it relaxed, on the relaxations' mesh, plus the finer meshes' change of the best place's binding. So the other rows can be 0.1 eV off.", "columns": ["x from the core's middle (Å)", "y", "the clean site's volume (% over the crystal's)", "nearest atoms", "binding (eV)"], "rows": [[0.2, 1.9, 8.9, "10 Ru at 2.51–3.13 Å", 3.58], [-1.1, 1.9, 11.2, "10 Ru at 2.51–3.13 Å", 3.39], [3.0, 1.9, 12.0, "10 Ru at 2.53–3.14 Å", 2.6], [-3.5, 0.1, -2.5, "8 Ru at 2.34–2.91 Å", 1.35], [8.2, -10.9, -0.2, "12 Ru at 2.66–2.79 Å", 0.03, "between the dislocations"], [-2.3, -2.4, -5.0, "12 Ru at 2.40–2.89 Å", 0.01]]}, "structures_in_PBEsol": {"about": "Of the main states. Atoms are given in Å from the guest, with z along the line, and at the core y normal to (0001). The crystal's nearest neighbours are 2.66 Å apart. A Löwdin charge depends on its basis, and suits only a comparison of the two places.", "clean_core": {"atoms_unlike_the_crystal's_by_common_neighbour_analysis_in_4.66_ang_of_line": {"fcc": 4, "other": 10}}, "at_the_core": {"ang_from_the_core's_middle": 1.9, "side": "away from the extra half-plane (stretched)", "clean_site's_Voronoi_volume_percent_over_the_crystal's": 8.9, "nearest_atoms": "10 Ru at 2.51–3.13 Å", "ang_off_its_site": 0.23, "host_atoms_that_moved_over_0.3_bonds": 0, "Lowdin_charge_e": 0.32, "moment_added_to_the_cell_muB": 0.0, "atoms": ["Ar 0.00 0.00 0.00", "Ru 0.07 1.88 1.67", "Ru -0.01 -2.45 -0.94", "Ru -1.61 1.92 -0.82", "Ru 1.70 1.94 -0.80", "Ru 1.23 -2.47 1.41", "Ru -1.96 -0.23 -2.40", "Ru -1.23 -2.48 1.42", "Ru -1.92 -0.25 2.44", "Ru 2.01 -0.20 -2.37", "Ru 1.98 -0.22 2.41", "Ru -3.30 -0.14 -0.01", "Ru 3.37 -0.14 -0.01", "Ru 0.05 1.83 -3.02", "Ru 2.47 -2.37 -0.91", "Ru -2.46 -2.39 -0.91", "Ru -2.93 1.94 1.54", "Ru 3.00 1.97 1.53", "Ru 0.04 3.91 -0.04"]}, "in_the_perfect_crystal": {"nearest_atoms": "12 Ru at 2.69–2.80 Å", "ang_off_its_site": 0.03, "host_atoms_that_moved_over_0.3_bonds": 0, "Lowdin_charge_e": 0.38, "moment_added_to_the_cell_muB": 0.0, "atoms": ["Ar 0.00 0.00 0.00", "Ru 0.03 2.18 1.57", "Ru -1.35 2.19 -0.81", "Ru 0.02 -2.20 1.57", "Ru -1.35 -2.20 -0.81", "Ru 1.40 2.19 -0.81", "Ru 1.40 -2.20 -0.81", "Ru -1.37 -0.01 2.39", "Ru -2.76 -0.01 -0.02", "Ru -1.37 -0.01 -2.41", "Ru 1.42 -0.01 2.39", "Ru 1.41 -0.01 -2.41", "Ru 2.80 -0.01 -0.02", "Ru -2.66 2.11 1.53", "Ru -2.66 -2.13 1.53", "Ru 2.70 2.11 1.53", "Ru 0.02 2.11 -3.11", "Ru 2.70 -2.13 1.53", "Ru 0.02 -2.13 -3.10"]}}, "run_times": ["PBEsol relaxation of the host alone in the dipole's cell, with a search for lower electronic states, in our DFT code (744 atoms): 293 s on one H200.", "a search of a defect's sites and shapes, with the learned potential PET-MAD, 2 runs (256 to 744 atoms): 111 to 260 s each on 16 vCPUs (AMD EPYC).", "PBEsol relaxation of the defect in the dipole's cell, with a search for lower electronic states, in our DFT code, 6 runs (744 atoms): 222 to 251 s each on one H100.", "PBEsol single point of the host alone in the dipole's cell, on a finer mesh, in our DFT code, 2 runs (744 atoms): 91 to 172 s each on one H200.", "PBEsol single point of the defect in the dipole's cell, on a finer mesh, in our DFT code, which lacked memory, which ended unfinished: 520 s on 32 vCPUs (AMD EPYC).", "PBEsol single point of the defect in the dipole's cell, on a finer mesh, in our DFT code (744 atoms): 166 s on one H100.", "r²SCAN single point of the defect in the dipole's cell, with a search for lower electronic states, in our DFT code (744 atoms): 418 s on one H100.", "r²SCAN single point of the host alone in the dipole's cell, with a search for lower electronic states, in our DFT code (744 atoms): 313 s on one H200.", "RPBE single point of the defect in the dipole's cell, with a search for lower electronic states, in our DFT code (744 atoms): 219 s on one H100.", "RPBE single point of the host alone in the dipole's cell, with a search for lower electronic states, in our DFT code (744 atoms): 185 s on one H200.", "PBEsol relaxation of the host alone in the perfect supercell, with a search for lower electronic states, in our DFT code (256 atoms): 671 s on 16 vCPUs (AMD EPYC).", "PBEsol relaxation of the defect in the perfect supercell, with a search for lower electronic states, in our DFT code (256 atoms): 1,910 s on 16 vCPUs (Intel Xeon).", "PBEsol single point of the host alone in the perfect supercell, on a finer mesh, in our DFT code (256 atoms): 28 s on one H200.", "PBEsol single point of the defect in the perfect supercell, on a finer mesh, in our DFT code (256 atoms): 28 s on one H100.", "r²SCAN single point of the defect in the perfect supercell, with a search for lower electronic states, in our DFT code (256 atoms): 38 s on one H100.", "r²SCAN single point of the host alone in the perfect supercell, with a search for lower electronic states, in our DFT code (256 atoms): 1,040 s on 16 vCPUs (AMD EPYC).", "RPBE single point of the defect in the perfect supercell, with a search for lower electronic states, in our DFT code (256 atoms): 24 s on one H100.", "RPBE single point of the host alone in the perfect supercell, with a search for lower electronic states, in our DFT code (256 atoms): 582 s on 16 vCPUs (AMD EPYC)."]}